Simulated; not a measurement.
{"formula": "Zn2Ta2O7", "space_group": "C2/c", "property": "Bader charges", "method": {"name": "r²SCAN, with Bader's analysis of the density", "program": "our DFT code", "known_error": "In our tests on over 100 crystals, our DFT code's and VASP's mean charges of an element differed by 0.01 e in the median, and by about 0.3 e at most, in perchlorates, where our DFT code's match a calculation with all the electrons."}, "notes": ["Sites are numbered by element in the order of the structure's list, and are given only where an element's atoms differ by 0.05 e or more.", "A Bader charge is not an oxidation state: in a salt it's usually smaller, and in an alloy it also counts how the atoms share the space.", "Our own script averages the atoms' charges, and gives any maximum of the density on a bond between two like atoms of a non-metal or metalloid to those atoms.", "The values leave out spin–orbit coupling.", "The remaining notes are on the crystal's structure and ground state.", "In a wide-gap oxide of Ti, V, Nb, Ta, Mo or W, the gap in r²SCAN is typically 0 to 15% below the measured edge of absorption, by our tests."], "caution": "The crystal's structure or ground state is in some doubt; see the notes after the results.", "values": {"mean_charges_e": {"Zn": 1.4, "Ta": 2.94, "O": -1.24}, "charges_of_unlike_sites_e": {"O1": -1.23, "O2": -1.25, "O3": -1.3, "O4": -1.18}, "mean_basin_volumes_Å3": {"Zn": 10.0, "Ta": 10.6, "O": 15.3}}, "structure": {"cell": {"a": 6.713, "b": 8.558, "c": 11.084, "beta": 111.13}, "sites": [["Zn", "8f", 0.203, 0.0646, 0.4962], ["Ta", "8f", 0.3002, 0.2179, 0.804], ["O", "4e", 0, 0.7502, 0.25], ["O", "8f", 0.1121, 0.1172, 0.0777], ["O", "8f", 0.1547, 0.2945, 0.3586], ["O", "8f", 0.186, 0.4738, 0.1236]], "relaxed_in": "r²SCAN", "starting_structure": "a guess, made by putting other elements into another crystal's structure, and relaxing or resizing it with learned potentials"}, "ground_state": {"method": "r²SCAN", "program": "our DFT code", "energy_above_hull_meV_per_atom": 77, "magnetic_order": "none"}, "notes_on_the_results": {"notes": ["The remaining notes are on the crystal's structure and ground state.", "The crystal's relaxation moved far from the starting structure.", "Learned potentials relaxed some other structures of this formula and put them higher, and DFT didn't calculate them, so one may still be lower."]}, "run_times": {"this_property": ["Our DFT code, r²SCAN single point with Bader charges (22 atoms, 147 k-points): 13 s on 16 vCPUs (AMD EPYC)."]}}